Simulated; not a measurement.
{"formula": "Na3NbF8", "space_group": "C2/c", "property": "Bader charges", "method": {"name": "r²SCAN, with Bader's analysis of the density", "program": "our DFT code", "known_error": "In our tests on over 100 crystals, our DFT code's and VASP's mean charges of an element differed by 0.01 e in the median, and by about 0.3 e at most, in perchlorates, where our DFT code's match a calculation with all the electrons."}, "notes": ["A Bader charge is not an oxidation state: in a salt it's usually smaller, and in an alloy it also counts how the atoms share the space.", "Our own script averages the atoms' charges, and gives any maximum of the density on a bond between two like atoms of a non-metal or metalloid to those atoms.", "The remaining notes are on the crystal's structure and ground state.", "The gap of a halide in r²SCAN is typically 25 to 35% too narrow, by our tests."], "structure": {"cell": {"a": 11.506, "b": 5.34, "c": 11.068, "beta": 120.8}, "sites": [["Na", "4c", 0.25, 0.25, 0], ["Na", "8f", 0.1354, 0.2425, 0.6008], ["Nb", "4e", 0, 0.3165, 0.25], ["F", "8f", 0.0573, 0.4605, 0.9173], ["F", "8f", 0.0619, 0.1287, 0.1384], ["F", "8f", 0.1564, 0.1105, 0.3912], ["F", "8f", 0.1683, 0.4871, 0.7861]], "relaxed_in": "r²SCAN", "starting_structure": "a guess, made by putting other elements into another crystal's structure, and relaxing or resizing it with learned potentials"}, "values": {"mean_charges_e": {"Na": 0.91, "Nb": 3.16, "F": -0.74}, "mean_basin_volumes_Å3": {"Na": 8.2, "Nb": 8.1, "F": 14.2}}, "ground_state": {"method": "r²SCAN", "program": "our DFT code", "energy_above_hull_meV_per_atom": 0, "magnetic_order": "none"}, "run_times": {"this_property": ["Our DFT code, r²SCAN single point with Bader charges (24 atoms, 144 k-points): 11 s on 16 vCPUs (Intel Xeon)."]}}